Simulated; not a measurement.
{"title": "Diffusion of Zn through Ta₅N₆, as an interstitial", "series": ["Guests in Ta₅N₆, between the sites", "Zn in conducting nitrides, between the sites"], "method": "Plane-wave PAW DFT in our DFT code, in a neutral periodic cell of the ideal crystal, of fixed size, at 0 K, with no zero-point energy or spin–orbit coupling. The learned potentials PET-MAD-S 1.6 and PET-OMat-S 1.0 proposed starting structures, and give none of the values. r²SCAN relaxed them with quicker settings: a 2×2×1 k-mesh, a smearing of 0.2 eV, coarser grids, larger cores for a host's late metals, and plane waves that fade out around 390 eV. r²SCAN's energies are single points at those structures, on a 7×7×3 mesh (interpolated from a coarser one) with that cutoff at 510 eV and a search for lower electronic and magnetic states, and are extrapolated from a smearing of 0.1 eV to none. PBEsol, RPBE and optB86b-vdW gave single points on the coarse mesh, with spin only where r²SCAN has moments and with those structures stretched to each one's own lattice, and take r²SCAN's correction for the mesh. Tantalum has 13 valence electrons.", "search": "As the barrier was high, each potential led a search of its own. In the one that is kept, the potential found 71 forms and tried 343 paths between them. Over both, r²SCAN made 52 relaxations, screened the saddles that could matter by single points, and made 30 climbing-image elastic bands, from bent starts. No saddle's vibrations were calculated. The search lets the guest push out a host atom that stays near, but adds no other defect to the ideal crystal. This is diffusion through the perfect lattice, while in a real film grain boundaries are often much faster.", "definitions": "The migration barrier is the highest saddle of the lowest path found on which the guest can travel without end, over the defect's lowest form. The highest saddle over the guest's own element is the solution energy plus the barrier. The guest comes from hexagonal close-packed Zn. A relaxation volume is by how much the defect would swell the crystal at a fixed shape (which the bulk modulus also assumes), and directions are on the conventional cell's three axes.", "known_errors": "Interstitials' barriers in compounds haven't been checked against measurements. In tests, a final mesh 1.6 times as dense moved 9 barriers by 0.01 eV on average (0.4% of their size, and 0.03 eV at most), and 21 vacancies' formation energies by 0.03 eV on average (1.4% of their size, and 0.13 eV at most). Cells of twice the size moved 14 barriers by 0.09 eV on average (3.0% of their size, and 0.39 eV at most), and 12 vacancies' formation energies by 0.07 eV on average (2.3% of their size, and 0.29 eV at most). VASP in our DFT code's place moved 7 barriers by 0.01 eV on average (0.3% of their size, and 0.02 eV at most), and 4 vacancies' formation energies by 0.01 eV on average (0.3% of their size, and 0.02 eV at most). The search can miss a lower path or form. Of 53 routes that a test searched again, twice as hard and with other potentials, 4 ended with a saddle or a resting form over 0.1 eV lower, and 2 with one that much higher, by up to 23% of the barrier. ", "host": {"name": "Ta₅N₆", "structure": "Nb₅N₆ type, with ordered metal vacancies", "space_group": "P6_3/mcm (193)", "r²SCAN lattice constants, Å": [5.186, 5.186, 10.42], "r²SCAN bulk modulus, GPa": 306, "supercell": "176 sites, at least 10.37 Å from their images", "formation energy, eV per atom": {"r²SCAN": -1.3, "PBEsol": -1.31, "RPBE": -0.93, "optB86b-vdW": -1.3}, "r²SCAN mean Bader charges, e": {"Ta": 2.05, "N": -1.71}}, "values": {"migration barrier, eV": {"PBEsol": 4.12, "RPBE": 3.59, "optB86b-vdW": 3.88}, "solution energy, eV": {"r²SCAN": 2.44, "PBEsol": 2.39, "RPBE": 2.79, "optB86b-vdW": 2.37}, "highest saddle over the guest's own element, eV": {"r²SCAN": 6.22, "PBEsol": 6.51, "RPBE": 6.38, "optB86b-vdW": 6.25}, "directions": "That barrier is for travel within the (0 0 1) plane or any equivalent.", "migration barrier in all three dimensions (an upper bound), eV": {"PBEsol": 8.26, "RPBE": 7.54, "optB86b-vdW": 8.06}}, "rates": {"about": "Each is log₁₀ of a rate in s⁻¹, as ν exp(−E/kT) with that functional's energy. ν is 3.3 THz, the frequency in a sine-shaped well of the limiting hop's r²SCAN height, length and mass. That leaves out the entropy and the number of equivalent hops, which can add two or more decades, and an error of 0.1 eV is 0.75 decades at 400 °C.", "one interstitial's passages over the highest saddle": {"100 °C": {"r²SCAN": -38.5, "PBEsol": -43.1, "RPBE": -36.0, "optB86b-vdW": -39.9}, "400 °C": {"r²SCAN": -15.8, "PBEsol": -18.3, "RPBE": -14.4, "optB86b-vdW": -16.6}, "800 °C": {"r²SCAN": -5.2, "PBEsol": -6.8, "RPBE": -4.4, "optB86b-vdW": -5.7}}}, "the lowest form, in r²SCAN": {"form": "The guest lies off the sites, 2.18 Å from the nearest.", "guest's nearest atoms' distances, Å": {"N": [2.15, 2.16, 2.16, 2.16, 2.16, 2.16]}, "guest's Bader charge, e": 1.23, "guest's Bader volume, Å³": 8.0, "guest's moment, μB": 0.0, "relaxation volume, Å³": 5.3, "atoms around the guest (x y z from it, Å)": "N -0.88 -1.52 1.25; N -1.76 -0.01 -1.25; N 0.88 1.52 -1.25; N -0.87 1.53 1.25; N 0.88 -1.53 -1.25; N 1.76 0.01 1.25; Ta 0.01 -3.10 0.00; Ta 0.00 3.10 0.00; Ta -2.69 -1.55 0.00; Ta 2.69 1.55 0.00; Ta -1.68 0.01 2.64; Ta -0.85 1.45 -2.64; Ta 0.85 -1.45 2.64; Ta 1.68 -0.01 -2.64; Ta -0.85 -1.48 -2.64; Ta 0.85 1.48 2.65; Ta -2.73 1.58 0.00; Ta 2.73 -1.57 0.00"}, "the highest saddle, in r²SCAN": {"on a hop in which": "an atom of Ta moves 2.63 Å", "guest's nearest atoms' distances, Å": {"N": [2.12, 2.13, 2.16, 2.18, 2.19, 2.21]}, "guest's Bader charge, e": 1.25, "guest's Bader volume, Å³": 8.2, "guest's moment, μB": 0.0, "relaxation volume, Å³": 11.6, "atoms around the guest (x y z from it, Å)": "N -0.90 1.50 -1.21; N 1.68 -0.08 -1.31; N 0.82 -1.56 1.25; N 0.84 1.50 1.34; N -1.73 0.04 1.34; N -0.85 -1.57 -1.30; Ta -2.68 1.31 0.09; Ta 2.67 -1.35 0.01; Ta -0.31 -3.00 0.04; Ta 0.35 3.00 0.04; Ta 0.81 1.42 -2.66; Ta -1.77 -0.08 -2.59; Ta 1.71 -0.02 2.65; Ta -0.91 -1.49 2.64; Ta 0.86 -1.56 -2.66; Ta -0.87 1.53 2.69"}, "path": {"about": "Energies here are r²SCAN's with the quicker settings, over form A, which is the lowest with the final ones. These hops can be repeated without end in this periodic cell, if perhaps not in an endless crystal, and each round advances the guest by 2.59 Å along [1 0 0] on average.", "forms": {"A": {"energy, eV": 0.0, "form": "The guest lies off the sites, 2.18 Å from the nearest."}, "B": {"energy, eV": 0.73, "form": "The guest is on a site of Ta, 0.23 Å from its centre. Empty or shared site: Ta (5.8 Å from the guest). An atom of Ta (3.2 Å from the guest) lies off the sites, 2.08 Å from an atom of N. An atom of Ta (3.2 Å from the guest) lies off the sites, 2.08 Å from an atom of N."}, "C": {"energy, eV": 1.02, "form": "The guest is on a site of Ta, 0.03 Å from its centre. Empty or shared sites: Ta (5.2 Å from the guest), Ta (6.0 Å from the guest). An atom of Ta (3.1 Å from the guest) lies off the sites, 2.09 Å from an atom of N. An atom of Ta (3.2 Å from the guest) lies off the sites, 1.96 Å from an atom of N. An atom of Ta (3.2 Å from the guest) lies off the sites, 1.94 Å from an atom of N."}, "D": {"energy, eV": 1.14, "form": "The guest is on a site of Ta, 0.21 Å from its centre. Empty or shared site: Ta (5.0 Å from the guest). An atom of Ta (3.1 Å from the guest) lies off the sites, 2.11 Å from an atom of N. An atom of Ta (3.2 Å from the guest) lies off the sites, 2.12 Å from an atom of N."}, "E": {"energy, eV": 1.33, "form": "The guest is on a site of Ta, 0.07 Å from its centre. Empty or shared site: Ta (2.9 Å from the guest). An atom of Ta (3.0 Å from the guest) lies off the sites, 2.11 Å from an atom of N. An atom of Ta (3.0 Å from the guest) lies off the sites, 2.1 Å from an atom of N."}, "F": {"energy, eV": 1.37, "form": "The guest is on a site of Ta, 0.09 Å from its centre. Empty or shared site: Ta (2.9 Å from the guest). An atom of Ta (3.0 Å from the guest) lies off the sites, 2.09 Å from an atom of N. An atom of Ta (3.0 Å from the guest) lies off the sites, 2.04 Å from an atom of N."}}, "hops": [{"from": "B", "to": "C", "in which": "an atom of Ta moves 2.6 Å", "top, eV": 3.3}, {"from": "C", "to": "D", "in which": "an atom of Ta moves 2.57 Å", "top, eV": 3.27}, {"from": "D", "to": "E", "in which": "an atom of Ta moves 2.63 Å", "top, eV": 3.88}, {"from": "F", "to": "F", "in which": "the guest moves 2.84 Å", "top, eV": 2.12}, {"from": "E", "to": "D", "in which": "an atom of Ta moves 2.63 Å", "top, eV": 3.88}, {"from": "D", "to": "C", "in which": "an atom of Ta moves 2.57 Å", "top, eV": 3.27}, {"from": "C", "to": "B", "in which": "an atom of Ta moves 2.6 Å", "top, eV": 3.3}]}, "notes_on_the_results": {"doubts": ["In r²SCAN this ideal crystal would gain by forming vacancies at any chemical potentials, so a real one probably differs from it, and nothing is given for an equilibrium."]}, "run_times": ["r²SCAN relaxation of the perfect supercell, in our DFT code (176 atoms): 78 s on 16 vCPUs (AMD EPYC).", "r²SCAN single points at the full cutoff, on the fine mesh with a search for lower electronic states, and on the coarse mesh, in our DFT code (176 atoms): 936 s on 32 vCPUs (Intel Xeon).", "single points in PBEsol, RPBE, optB86b-vdW, in our DFT code (176 atoms): 136 s on 8 vCPUs (AMD EPYC).", "relaxations of a reference crystal or molecule in each functional, in our DFT code, 8 runs (1 to 22 atoms): 5 to 45 s each on 8 vCPUs (AMD EPYC).", "a search for forms and paths with the learned potential PET-MAD-S 1.6, which only proposes structures (177 atoms): 8,283 s on 8 vCPUs (AMD EPYC).", "a stretch of the search for the lowest path, which is many r²SCAN relaxations and elastic bands, in our DFT code, 2 runs (177 atoms): 410 to 767 s each on one H100.", "a search for forms and paths with the learned potential PET-OMat-S 1.0, which only proposes structures (177 atoms): 10,196 s on 8 vCPUs (AMD EPYC).", "r²SCAN single points at the full cutoff, on the fine mesh with a search for lower electronic states, and on the coarse mesh, in our DFT code, 3 runs (177 atoms): 47 to 51 s each on one H100.", "single points in PBEsol, RPBE, optB86b-vdW, in our DFT code (177 atoms): 21 s on one H100."]}